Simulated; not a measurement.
{"material": "P6₃/mmc Ru(10-10) on Fd-3m Si(100)", "family": "metals on semiconductors and insulators", "design": {"substrate": "Si", "film": "Ru", "fit": 1}, "method": "One abrupt interface between two stoichiometric slabs in vacuum, at 0 K, with the film strained to the substrate. Indices are on the axes of each space group's standard setting. Each crystal was relaxed beforehand in r²SCAN+rVV10 in VASP. The learned potential PET-MAD ranked its faces and endings, and with D3 chose the arrangement, and but for magnetic metals and some other magnets set the film's thinning and inner displacements and each slab's far face, which DFT holds as they are. r²SCAN+rVV10 in our DFT code (PAW, 480 eV, dipole correction) relaxed up to 6 Å on each side of the interface, and the same atoms of each slab alone, for up to three pairs of endings. The values are those of the pair with the highest work of separation less the cost of its two cuts, which is the potential's less what the bare slabs gain in DFT. Band edges are those of the unstrained bulk crystals in HSE06, plus any spin–orbit shift from r²SCAN in VASP, lined up by the atoms' potentials in each slab's middle, and followed to the interface along any field there.", "check_against_measurements": {"summary": "The barriers were compared with published measurements on 249 pairs, whatever face was measured and with a pair's two barriers related by its measured gap, and were 0.45 eV off for electrons and 0.53 for holes (root mean square), with the largest misses on wide gaps. Their differences between two substrates under one metal beat predicting none, though for electrons only narrowly without the gaps of over 5 eV, but those between two metals on one substrate didn't: they were 0.44 eV off against 0.38, though 70% of those measured at 0.2 eV or more had the right sign. The works were compared with those of 62 pairs, mostly from liquid drops on ceramics or glass and then raised by 28% (the median by which the solid metals' calculated surface energies exceed their liquids' measured surface tensions), and were 0.76 J/m² too high on average, most of all on nitrides, SiC and diamond, and their differences were worse than predicting none (1.04 against 0.54 J/m²). The dipole is unchecked. Where two metals' barriers were calculated to differ by 0.65 eV or more, the measured difference was typically a third of that, so a ranking of metals is the calculation's, and may not hold in real contacts. The 25 electron barriers that were calculated at 0.6 eV or less, with 1.5 eV or more for holes, were 0.5 eV too low on average. About a fifth of the library was added after this comparison: most of its magnets, ordered alloys and semimetals, every crystal of over 24 atoms, and those with Pr, Nd or a noble gas. Eleven electron barriers with those metals, seven of them Cr's, were then 0.77 eV off, or 0.43 without Cr on BN, which was 2.2 eV too low. Three more were stopped unfinished.", "properties": {"electron barrier": {"bar": "missed, with an error in a change of substrate of 0.63 eV, against a bar of 0.40 and 1.31 for predicting no change", "least_change_taken_as_resolved": "0.65 eV"}, "hole barrier": {"bar": "missed, with an error in a change of substrate of 0.80 eV, against a bar of 0.40 and 1.71 for predicting no change", "least_change_taken_as_resolved": "0.8 eV"}}, "failed": {"a barrier's change between two metals on one substrate": "an error of 0.44 eV, against a bar of 0.40 and 0.38 for predicting no change", "work of separation": "an error in a change of 1.04 J/m², against a bar of 0.45 and 0.54 for predicting no change"}}, "known_limit": "Against measurements of liquid metals on crystals with a gap, this method's works of separation did worse than predicting no change. They are those of ideal, clean faces, and can be many times the measured ones, above all on diamond, SiC and nitrides. Our DFT code often warns that a k-mesh, which is shifted off Γ, lacks the crystal's symmetry. For 107 bulk crystals with that warning, the HSE06 gaps were within 0.1 eV of VASP's. Its effect on the slabs is untested.", "warnings": ["Nothing tests how far the two crystals would react in time, or whether this interface could be grown. Other faces, endings or oxygen contents can give very different values."], "caution": "Some of these results are doubtful; see the notes after them.", "substrate": {"formula": "Si", "space_group": "Fd-3m", "lattice_lengths_A": [5.431, 5.431, 5.431], "face": "(100)", "cells_in_the_ending": 1, "outer_planes_before_relaxing": "Si, Si at 1.4 Å, Si at 2.7 Å", "hse06_gap_eV": 1.12, "r2scan_rvv10_gap_without_spin_orbit_coupling_eV": 0.72, "spin_orbit_coupling_included": false, "bare_ionisation_energy_eV": 5.14, "bare_electron_affinity_eV": 4.03}, "film": {"formula": "Ru", "space_group": "P6_3/mmc", "lattice_lengths_A": [2.699, 2.699, 4.267], "face": "(10-10)", "cells_in_the_ending": 1, "outer_planes_before_relaxing": "Ru, Ru at 0.8 Å, Ru at 2.3 Å", "note": "The lattice lengths are the unstrained crystal's, and the bare levels the strained film's.", "bare_work_function_eV": 4.83}, "fit": "4 cells of Ru(10-10) on 3 of Si(100), with [1-210] along [001], in 44.2 Å² and 97 atoms; the film is strained by +0.6% and −4.5% in the plane and +1.5% along its normal", "values": {"electron_barrier_eV": 0.54, "hole_barrier_eV": 0.57, "work_of_separation_J_per_m2": 4.19, "shortest_distance_across_A": 2.31, "interface_dipole_eV": 0.27}, "standard_errors": {}, "definitions": {"electron_barrier_eV": "The substrate's conduction edge less the Fermi level.", "hole_barrier_eV": "The Fermi level less the substrate's valence edge.", "work_of_separation_J_per_m2": "The energy to part the interface into two relaxed slabs, with the film still strained.", "shortest_distance_across_A": "The shortest distance between an atom of the substrate and one of the film.", "interface_dipole_eV": "How far joining raises the film's levels against the substrate's, from where a common vacuum level puts them."}, "search": ["the learned potential PET-MAD, with D3's dispersion, relaxed 32 placings, and has a work of separation of 4.13 J/m² for this one", "Si ends, before relaxing and in one cell of its face, in Si, Si at 1.4 Å, Si at 2.7 Å", "Ru ends, before relaxing and in one cell of its face, in Ru, Ru at 0.8 Å, Ru at 2.3 Å", "the far face of Si, away from the interface, is capped with hydrogen, which the count of atoms includes"], "other_endings": [], "bonding": "shortest distance across 2.31 Å (Ru–Si, the film's atom first); contacts within 1.17 times their covalent radii and 0.7 Å of both atoms' shortest: Ru–Si 29.4 per nm² at 2.31–2.82 Å", "structure": {"cell_A": [[3.84, 3.84, 0.0], [-7.681, 3.84, 0.0], [0.0, 0.0, 48.0]], "symbols": "Si Si Si Si Si Si Si Si Si Si Si Si Si Si Si Si Si H H Si Si Si Si Si Si Si Si Si Si Si Si Si Si Si Si Si H H Si Si Si Si Si Si Si Si Si Si Si Si Si Si Si Si Si H H Ru Ru Ru Ru Ru Ru Ru Ru Ru Ru Ru Ru Ru Ru Ru Ru Ru Ru Ru Ru Ru Ru Ru Ru Ru Ru Ru Ru Ru Ru Ru Ru Ru Ru Ru Ru Ru Ru Ru Ru", "substrate_atoms": 57, "positions_from_the_learned_potential_A": [[-1.92, 6.06, 8.11], [-3.84, 5.74, 9.4], [-3.84, 3.82, 10.76], [-1.92, 3.84, 12.11], [-1.92, 5.76, 13.47], [-3.84, 5.76, 14.83], [-3.84, 3.84, 16.18], [-1.92, 3.84, 17.54], [-1.92, 5.76, 18.9], [-3.84, 5.76, 20.26], [-3.84, 3.84, 21.61], [-1.92, 3.84, 22.97], [-1.92, 5.76, 24.33], [-3.87, 5.81, 25.71], [-3.93, 3.89, 27.03], [-1.89, 3.96, 28.13], [-0.91, 5.33, 29.75], [-5.77, 3.69, 7.89], [-1.92, 5.5, 6.74], [1.92, 2.22, 8.11], [-0.0, 1.9, 9.4], [-3.84, 7.66, 10.76], [-5.76, 3.84, 12.11], [1.92, 1.92, 13.47], [0.0, 1.92, 14.83], [0.0, 0.0, 16.18], [-5.76, 3.84, 17.54], [-5.76, 5.76, 18.9], [0.0, 1.92, 20.26], [-7.68, 3.84, 21.61], [-5.76, 3.84, 22.97], [1.92, 1.92, 24.33], [0.02, 1.83, 25.67], [-7.65, 3.84, 27.2], [-5.72, 3.78, 28.62], [-5.43, 5.81, 29.8], [1.91, 3.69, 7.89], [-5.76, 5.5, 6.74], [-1.92, 2.22, 8.11], [-0.0, 5.74, 9.4], [0.0, 3.82, 10.76], [1.92, 3.84, 12.11], [-1.92, 1.92, 13.47], [-3.84, 1.92, 14.83], [0.0, 3.84, 16.18], [1.92, 3.84, 17.54], [-1.92, 1.92, 18.9], [-3.84, 1.92, 20.26], [0.0, 3.84, 21.61], [1.92, 3.84, 22.97], [-1.92, 1.92, 24.33], [-3.83, 1.94, 25.68], [0.07, 3.78, 26.91], [1.84, 3.89, 28.45], [-2.37, 2.24, 29.56], [-1.93, 3.69, 7.89], [-1.92, 1.66, 6.74], [-3.16, 2.66, 41.26], [-3.63, 5.06, 40.55], [-2.2, 3.62, 39.01], [-2.68, 6.02, 38.22], [-3.16, 2.66, 36.64], [-3.64, 5.06, 35.85], [-2.22, 3.61, 34.27], [-2.67, 6.01, 33.48], [-3.15, 2.63, 31.89], [-3.59, 5.07, 31.14], [3.57, 3.62, 41.26], [-0.75, 2.18, 40.55], [0.68, 0.74, 39.01], [0.2, 3.14, 38.22], [3.56, 3.62, 36.64], [-0.76, 2.17, 35.83], [0.68, 0.72, 34.27], [0.2, 3.15, 33.54], [3.54, 3.61, 31.95], [-0.7, 2.11, 31.2], [-1.23, 4.58, 41.26], [-5.56, 3.14, 40.55], [-0.28, 5.54, 39.01], [-4.6, 4.1, 38.22], [-1.24, 4.58, 36.64], [-5.56, 3.14, 35.84], [-0.28, 5.54, 34.27], [-4.59, 4.09, 33.47], [-1.19, 4.57, 31.97], [-5.6, 3.23, 31.04], [1.65, 1.7, 41.26], [1.17, 4.1, 40.55], [2.6, 2.66, 39.01], [-1.72, 1.22, 38.22], [1.64, 1.7, 36.64], [1.16, 4.1, 35.85], [2.62, 2.66, 34.29], [-1.73, 1.22, 33.49], [1.65, 1.75, 32.05], [1.17, 4.07, 30.83]], "relaxed_positions_A": [[-1.92, 6.06, 8.11], [-3.84, 5.74, 9.4], [-3.84, 3.82, 10.76], [-1.92, 3.84, 12.11], [-1.92, 5.76, 13.47], [-3.84, 5.76, 14.83], [-3.84, 3.84, 16.18], [-1.92, 3.84, 17.54], [-1.92, 5.76, 18.9], [-3.84, 5.76, 20.26], [-3.84, 3.84, 21.61], [-1.92, 3.84, 22.97], [-1.92, 5.76, 24.33], [-3.88, 5.81, 25.71], [-4.0, 3.88, 27.03], [-1.94, 3.95, 28.08], [-0.98, 5.21, 29.82], [-5.77, 3.69, 7.89], [-1.92, 5.5, 6.74], [1.92, 2.22, 8.11], [-0.0, 1.9, 9.4], [-3.84, 7.66, 10.76], [-5.76, 3.84, 12.11], [1.92, 1.92, 13.47], [0.0, 1.92, 14.83], [0.0, 0.0, 16.18], [-5.76, 3.84, 17.54], [-5.76, 5.76, 18.9], [0.0, 1.92, 20.26], [-7.68, 3.84, 21.61], [-5.76, 3.84, 22.97], [1.92, 1.92, 24.33], [0.02, 1.81, 25.67], [-7.7, 3.83, 27.23], [-5.75, 3.78, 28.64], [-5.35, 5.81, 29.84], [1.91, 3.69, 7.89], [-5.76, 5.5, 6.74], [-1.92, 2.22, 8.11], [-0.0, 5.74, 9.4], [0.0, 3.82, 10.76], [1.92, 3.84, 12.11], [-1.92, 1.92, 13.47], [-3.84, 1.92, 14.83], [0.0, 3.84, 16.18], [1.92, 3.84, 17.54], [-1.92, 1.92, 18.9], [-3.84, 1.92, 20.26], [0.0, 3.84, 21.61], [1.92, 3.84, 22.97], [-1.92, 1.92, 24.33], [-3.84, 1.94, 25.67], [0.04, 3.77, 26.9], [1.79, 3.81, 28.46], [-2.27, 2.51, 29.81], [-1.93, 3.69, 7.89], [-1.92, 1.66, 6.74], [-3.05, 2.69, 41.36], [-3.53, 5.09, 40.64], [-2.09, 3.64, 39.1], [-2.57, 6.05, 38.31], [-3.05, 2.69, 36.73], [-3.53, 5.08, 35.93], [-2.11, 3.64, 34.33], [-2.56, 6.04, 33.56], [-3.07, 2.69, 32.03], [-3.48, 5.08, 31.12], [3.67, 3.65, 41.36], [-0.65, 2.2, 40.64], [0.79, 0.76, 39.1], [0.31, 3.17, 38.31], [3.67, 3.65, 36.73], [-0.66, 2.2, 35.91], [0.79, 0.75, 34.32], [0.31, 3.18, 33.61], [3.63, 3.6, 32.02], [-0.56, 2.09, 31.31], [-1.13, 4.61, 41.36], [-5.45, 3.17, 40.64], [-0.17, 5.56, 39.1], [-4.49, 4.13, 38.31], [-1.13, 4.61, 36.73], [-5.45, 3.17, 35.92], [-0.17, 5.56, 34.36], [-4.49, 4.13, 33.54], [-1.1, 4.61, 32.07], [-5.49, 3.26, 31.03], [1.75, 1.73, 41.36], [1.27, 4.13, 40.64], [2.71, 2.68, 39.1], [-1.61, 1.25, 38.31], [1.75, 1.73, 36.73], [1.27, 4.12, 35.95], [2.73, 2.69, 34.36], [-1.63, 1.24, 33.57], [1.79, 1.82, 32.1], [1.2, 4.19, 30.73]], "largest_force_eV_per_A": 0.04}, "notes_on_the_results": {"warnings": ["Alone, the slab of Si has states deep in its gap, as a face that isn't fully reconstructed does. Its bare levels, the dipole and the work may therefore be far from a real surface's, and so may the line-up where the crystals hardly bond."]}, "run_times": ["structure search with the learned potential PET-MAD and D3 (97 atoms): 180 s on 16 vCPUs (AMD EPYC).", "r²SCAN+rVV10 potentials and edges of a bulk crystal in our DFT code (2 atoms): 5 s on 16 vCPUs (Intel Xeon).", "HSE06 band edges of a bulk crystal in our DFT code (2 atoms): 6 s on 16 vCPUs (Intel Xeon).", "r²SCAN+rVV10 relaxation of a slab in our DFT code, 3 runs (40 to 97 atoms): 30 to 148 s each on 16 vCPUs (AMD EPYC).", "r²SCAN+rVV10 single point of a slab in our DFT code, 3 runs (40 to 97 atoms): 25 to 110 s each on 16 vCPUs (AMD EPYC)."]}